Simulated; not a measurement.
{"material": "Cmc2₁ Ag₂GeS₃(110) on P-4m2 HgCdTe₂(001) [zincblende (100)]", "family": "junctions of semiconductors and insulators", "design": {"substrate": "HgCdTe2", "film": "Ag2GeS3", "fit": 1}, "method": "One abrupt interface between two stoichiometric slabs in vacuum, at 0 K, with the film strained to the substrate. Indices are on the axes of each space group's standard setting. Each crystal was relaxed beforehand in r²SCAN+rVV10 in VASP. The learned potential PET-MAD ranked its faces and endings, and with D3 chose the arrangement, and but for magnetic metals and some other magnets set the film's thinning and inner displacements and each slab's far face, which DFT holds as they are. r²SCAN+rVV10 in our DFT code (PAW, 480 eV, dipole correction) relaxed up to 6 Å on each side of the interface, and the same atoms of each slab alone, for up to three pairs of endings. The values are those of the pair with the highest work of separation less the cost of its two cuts, which is the potential's less what the bare slabs gain in DFT. Band edges are those of the unstrained bulk crystals in HSE06, plus any spin–orbit shift from r²SCAN in VASP, lined up by the atoms' potentials in each slab's middle, and followed to the interface along any field there.", "check_against_measurements": {"summary": "The valence offsets were compared with published measurements on 103 pairs, whatever face was measured, and the conduction offsets on 40, many of them derived from measured gaps. They were 0.91 and 0.93 eV off (root mean square). Half of the valence offsets were within 0.38 eV, but 19 missed by over 1 eV, and the worst by 3.9 eV. Sorted afterwards, those with a face that is said to be made neutral by a partly filled plane, or with a warning of a field, did no better than predicting no change, and those with a gap of over 6 eV were about 1.2 eV off. The work and the dipole are unchecked. About a fifth of the library was added after this comparison: most of its magnets, ordered alloys and semimetals, every crystal of over 24 atoms, and those with Pr, Nd or a noble gas.", "properties": {"valence offset": {"bar": "missed, with a mean error in a change of 0.92 eV, against a bar of 0.35 and 1.76 for predicting no change", "least_change_taken_as_resolved": "0.95 eV"}, "conduction offset": {"bar": "missed, with a mean error in a change of 0.70 eV, against a bar of 0.35 and 1.42 for predicting no change", "least_change_taken_as_resolved": "0.95 eV"}}}, "warnings": ["Spin–orbit coupling may close or invert HgCdTe₂'s gap, which these edges don't allow for, so they may be out by a few tenths of an eV.", "Under this face, HgCdTe₂'s ordered cell has planes with unlike shares of Hg and Cd, where a random alloy's are alike. So its bare levels and the values belong to this ordering and ending, and needn't be the alloy's.", "HgCdTe₂ is a small ordered cell, which stands for a crystal whose mixed atoms are usually disordered. Its gap and band edges may differ from a random one's by a few tenths of an eV.", "Nothing tests how far the two crystals would react in time, or whether this interface could be grown. Other faces, endings or oxygen contents can give very different values."], "caution": "Some of these results are doubtful; see the notes after them.", "substrate": {"formula": "HgCdTe2", "space_group": "P-4m2", "lattice_lengths_A": [4.609, 4.609, 6.555], "face": "(001)", "cells_in_the_ending": 2, "outer_planes_before_relaxing": "Hg, Te₂ at 1.6 Å", "on_the_relaxed_bare_face": "each element's outermost atom lies at a depth of 0.0 Å for Hg, 0.1 Å for Te and 1.8 Å for Cd", "hse06_gap_eV": 0.43, "r2scan_rvv10_gap_without_spin_orbit_coupling_eV": 0.29, "spin_orbit_coupling_included": true, "bare_ionisation_energy_eV": 5.08, "bare_electron_affinity_eV": 4.65}, "film": {"formula": "Ag2GeS3", "space_group": "Cmc2_1", "lattice_lengths_A": [11.71, 6.995, 6.43], "face": "(110)", "cells_in_the_ending": 1, "outer_planes_before_relaxing": "GeS₂, Ag at 0.3 Å, Ag₂S at 2.1 Å, S at 2.4 Å", "on_the_relaxed_bare_face": "each element's outermost atom lies at a depth of 0.0 Å for S, 0.7 Å for Ge and 0.9 Å for Ag", "note": "The lattice lengths are the unstrained crystal's, and the bare levels the strained film's.", "hse06_gap_eV": 1.62, "r2scan_rvv10_gap_without_spin_orbit_coupling_eV": 0.92, "spin_orbit_coupling_included": true, "bare_ionisation_energy_eV": 6.29, "bare_electron_affinity_eV": 4.67}, "fit": "1 cell of Ag₂GeS₃(110) on 2 of HgCdTe₂(001), with [1-10] along [110], in 42.5 Å² and 80 atoms; the film is strained by +1.4% and −4.4% in the plane and +2.0% along its normal", "values": {"valence_offset_eV": -0.28, "conduction_offset_eV": 0.91, "work_of_separation_J_per_m2": 0.47, "shortest_distance_across_A": 2.78, "interface_dipole_eV": 0.93, "alignment": "straddling (type I), with the lower conduction edge in HgCdTe₂ and the higher valence edge in HgCdTe₂"}, "standard_errors": {}, "definitions": {"valence_offset_eV": "The film's valence edge less the substrate's.", "conduction_offset_eV": "The film's conduction edge less the substrate's.", "work_of_separation_J_per_m2": "The energy to part the interface into two relaxed slabs, with the film still strained.", "shortest_distance_across_A": "The shortest distance between an atom of the substrate and one of the film.", "interface_dipole_eV": "How far joining raises the film's levels against the substrate's, from where a common vacuum level puts them."}, "search": ["the learned potential PET-MAD, with D3's dispersion, relaxed 32 placings, and has a work of separation of 0.46 J/m² for this one", "HgCdTe₂(001) is made neutral by a partly filled outer plane, and ends, before relaxing and in 2 cells of its face, in Hg, Te₂ at 1.6 Å", "Ag₂GeS₃ ends, before relaxing and in one cell of its face, in GeS₂, Ag at 0.3 Å, Ag₂S at 2.1 Å, S at 2.4 Å", "HgCdTe₂'s indices are on its ordered cell's axes, and its (001) is the (100) face of its parent zincblende"], "other_endings": [], "bonding": "shortest distance across 2.78 Å (S–Hg, the film's atom first); contacts within 1.17 times their covalent radii and 0.7 Å of both atoms' shortest: Ge–Te 2.4 per nm² at 2.80 Å, Ag–Te 2.4 per nm² at 3.00 Å", "structure": {"cell_A": [[4.609, 4.609, 0.0], [-4.609, 4.609, 0.0], [0.0, 0.0, 61.44]], "symbols": "Hg Te Te Cd Cd Te Te Hg Hg Te Te Cd Cd Te Te Hg Hg Te Te Cd Cd Te Te Hg Hg Te Te Cd Cd Te Te Hg S S Ge Ag S Ag Ag S Ag Ge S S S S Ge Ag S Ag Ag S Ag Ge S S S S Ge Ag S Ag Ag S Ag Ge S S S S Ge Ag S Ag Ag S Ag Ge S S", "substrate_atoms": 32, "positions_from_the_learned_potential_A": [[0.0, 0.0, 6.54], [0.0, 6.58, 6.65], [-0.0, 2.63, 6.66], [-2.3, 6.91, 8.35], [2.3, 6.9, 8.35], [2.32, 4.6, 9.99], [-2.32, 4.6, 9.98], [0.0, 0.0, 11.63], [0.0, 4.61, 11.63], [-0.0, 6.91, 13.28], [0.0, 2.3, 13.28], [-2.3, 6.91, 14.91], [2.3, 6.91, 14.91], [2.3, 4.61, 16.54], [-2.3, 4.61, 16.54], [0.0, 0.0, 18.19], [0.0, 4.61, 18.19], [-0.0, 6.91, 19.83], [0.0, 2.3, 19.83], [-2.3, 6.91, 21.46], [2.3, 6.91, 21.46], [2.3, 4.61, 23.1], [-2.3, 4.61, 23.1], [0.0, 0.0, 24.74], [0.0, 4.61, 24.74], [0.08, 6.9, 26.38], [-0.05, 2.31, 26.41], [-2.26, 6.7, 27.86], [2.3, 6.82, 28.14], [2.62, 4.44, 29.72], [-2.63, 4.61, 29.64], [-0.05, 4.27, 30.21], [2.77, 4.7, 54.9], [-1.45, 5.63, 54.85], [-0.86, 7.57, 54.19], [0.43, 4.25, 53.98], [0.81, 7.72, 52.82], [-2.6, 5.39, 52.58], [2.49, 5.82, 52.63], [0.1, 2.43, 52.29], [-0.58, 7.55, 50.73], [0.4, 3.54, 50.44], [2.25, 4.67, 50.38], [-1.34, 5.11, 50.34], [0.31, 2.15, 48.62], [0.79, 7.8, 48.56], [-2.71, 5.05, 48.5], [2.51, 6.0, 48.21], [-1.62, 5.37, 46.65], [-0.42, 7.62, 46.38], [-0.03, 3.45, 46.45], [2.26, 4.6, 46.16], [-3.02, 5.1, 44.6], [2.58, 5.71, 44.32], [-0.19, 2.24, 44.26], [0.85, 7.29, 44.19], [2.5, 4.34, 42.5], [-1.63, 5.37, 42.44], [-0.53, 7.23, 42.37], [0.08, 3.58, 42.08], [0.57, 7.56, 40.52], [-2.84, 5.2, 40.26], [2.16, 5.64, 40.32], [-0.16, 2.18, 40.03], [-0.84, 7.28, 38.47], [0.15, 3.29, 38.19], [2.0, 4.42, 38.14], [-1.57, 4.87, 38.07], [0.05, 1.9, 36.37], [0.58, 7.54, 36.38], [-2.94, 4.8, 36.24], [2.13, 5.64, 35.85], [-1.85, 5.09, 34.38], [-0.29, 7.17, 34.09], [0.09, 3.49, 34.37], [2.44, 4.3, 33.8], [-3.46, 4.62, 32.49], [2.49, 5.76, 32.17], [-0.2, 2.2, 32.15], [0.58, 6.77, 31.83]], "relaxed_positions_A": [[0.0, 0.0, 6.54], [0.0, 6.58, 6.65], [-0.0, 2.63, 6.66], [-2.3, 6.91, 8.35], [2.3, 6.9, 8.35], [2.32, 4.6, 9.99], [-2.32, 4.6, 9.98], [0.0, 0.0, 11.63], [0.0, 4.61, 11.63], [0.0, 6.91, 13.28], [0.0, 2.3, 13.28], [-2.3, 6.91, 14.91], [2.3, 6.91, 14.91], [2.3, 4.61, 16.54], [-2.3, 4.61, 16.54], [0.0, 0.0, 18.19], [0.0, 4.61, 18.19], [0.0, 6.91, 19.83], [0.0, 2.3, 19.83], [-2.3, 6.91, 21.46], [2.3, 6.91, 21.46], [2.3, 4.61, 23.1], [-2.3, 4.61, 23.1], [0.0, 0.0, 24.74], [0.0, 4.61, 24.74], [0.09, 6.9, 26.36], [-0.04, 2.32, 26.4], [-2.24, 6.69, 27.85], [2.3, 6.82, 28.16], [2.57, 4.44, 29.7], [-2.68, 4.61, 29.62], [-0.1, 4.24, 30.27], [2.78, 4.7, 54.89], [-1.44, 5.63, 54.84], [-0.84, 7.57, 54.18], [0.45, 4.26, 53.97], [0.83, 7.72, 52.81], [-2.59, 5.4, 52.58], [2.5, 5.82, 52.62], [0.12, 2.44, 52.28], [-0.56, 7.55, 50.73], [0.42, 3.54, 50.43], [2.26, 4.68, 50.38], [-1.33, 5.12, 50.33], [0.33, 2.16, 48.62], [0.81, 7.8, 48.56], [-2.69, 5.05, 48.49], [2.52, 6.01, 48.2], [-1.6, 5.38, 46.64], [-0.4, 7.63, 46.38], [-0.01, 3.46, 46.44], [2.28, 4.61, 46.15], [-3.0, 5.11, 44.59], [2.59, 5.72, 44.31], [-0.17, 2.24, 44.25], [0.87, 7.3, 44.19], [2.52, 4.34, 42.49], [-1.62, 5.38, 42.43], [-0.51, 7.24, 42.37], [0.1, 3.58, 42.08], [0.58, 7.56, 40.52], [-2.83, 5.2, 40.25], [2.17, 5.64, 40.32], [-0.14, 2.18, 40.03], [-0.82, 7.29, 38.47], [0.17, 3.29, 38.19], [2.01, 4.43, 38.13], [-1.56, 4.87, 38.06], [0.06, 1.89, 36.38], [0.6, 7.54, 36.38], [-2.92, 4.8, 36.24], [2.14, 5.63, 35.84], [-1.84, 5.1, 34.37], [-0.28, 7.16, 34.1], [0.1, 3.5, 34.4], [2.44, 4.29, 33.78], [-3.48, 4.62, 32.51], [2.49, 5.76, 32.16], [-0.2, 2.2, 32.15], [0.58, 6.76, 31.81]], "largest_force_eV_per_A": 0.043}, "notes_on_the_results": {"warnings": ["HgCdTe₂'s bare levels, and so the dipole, are those of its partly filled plane, and may be far from a real surface's. So may the line-up, where the crystals hardly bond.", "Alone, the slab of HgCdTe₂ has rearranged, moving an atom of Hg by 1.5 Å, much as in the joined cell. Its bare levels are that slab's, and the work is measured against it."]}, "run_times": ["structure search with the learned potential PET-MAD and D3 (80 atoms): 198 s on 16 vCPUs (AMD EPYC).", "r²SCAN+rVV10 potentials and edges of a bulk crystal in our DFT code, 2 runs (4 to 12 atoms): 4 to 7 s each on 16 vCPUs (AMD EPYC).", "HSE06 band edges of a bulk crystal in our DFT code, 2 runs (4 to 12 atoms): 8 to 14 s each on 16 vCPUs (AMD EPYC).", "r²SCAN+rVV10 relaxation of a slab in our DFT code, 3 runs (32 to 80 atoms): 48 to 267 s each on 16 vCPUs (Intel Xeon).", "r²SCAN+rVV10 single point of a slab in our DFT code, 3 runs (32 to 80 atoms): 32 to 146 s each on 16 vCPUs (Intel Xeon)."]}